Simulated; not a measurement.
{"material": "P6₃/mmc InSe(0001) on P6₃/mmc Li₃P(0001)", "family": "junctions of semiconductors and insulators", "design": {"substrate": "Li3P", "film": "InSe", "fit": 1}, "method": "One abrupt interface between two stoichiometric slabs in vacuum, at 0 K, with the film strained to the substrate. Indices are on the axes of each space group's standard setting. Each crystal was relaxed beforehand in r²SCAN+rVV10 in VASP. The learned potential PET-MAD ranked its faces and endings, and with D3 chose the arrangement, and but for magnetic metals and some other magnets set the film's thinning and inner displacements and each slab's far face, which DFT holds as they are. r²SCAN+rVV10 in our DFT code (PAW, 480 eV, dipole correction) relaxed up to 6 Å on each side of the interface, and the same atoms of each slab alone, for up to three pairs of endings. The values are those of the pair with the highest work of separation less the cost of its two cuts, which is the potential's less what the bare slabs gain in DFT. Band edges are those of the unstrained bulk crystals in HSE06, plus any spin–orbit shift from r²SCAN in VASP, lined up by the atoms' potentials in each slab's middle, and followed to the interface along any field there.", "check_against_measurements": {"summary": "The valence offsets were compared with published measurements on 103 pairs, whatever face was measured, and the conduction offsets on 40, many of them derived from measured gaps. They were 0.91 and 0.93 eV off (root mean square). Half of the valence offsets were within 0.38 eV, but 19 missed by over 1 eV, and the worst by 3.9 eV. Sorted afterwards, those with a face that is said to be made neutral by a partly filled plane, or with a warning of a field, did no better than predicting no change, and those with a gap of over 6 eV were about 1.2 eV off. The work and the dipole are unchecked. About a fifth of the library was added after this comparison: most of its magnets, ordered alloys and semimetals, every crystal of over 24 atoms, and those with Pr, Nd or a noble gas.", "properties": {"valence offset": {"bar": "missed, with a mean error in a change of 0.92 eV, against a bar of 0.35 and 1.76 for predicting no change", "least_change_taken_as_resolved": "0.95 eV"}, "conduction offset": {"bar": "missed, with a mean error in a change of 0.70 eV, against a bar of 0.35 and 1.42 for predicting no change", "least_change_taken_as_resolved": "0.95 eV"}}}, "warnings": ["Nothing tests how far the two crystals would react in time, or whether this interface could be grown. Other faces, endings or oxygen contents can give very different values."], "caution": "Some of these results are doubtful; see the notes after them.", "substrate": {"formula": "Li3P", "space_group": "P6_3/mmc", "lattice_lengths_A": [4.221, 4.221, 7.534], "face": "(0001)", "cells_in_the_ending": 1, "outer_planes_before_relaxing": "Li, LiP at 1.3 Å, Li at 2.5 Å", "on_the_relaxed_bare_face": "each element's outermost atom lies at a depth of 0.0 Å for Li and 1.1 Å for P", "hse06_gap_eV": 1.28, "r2scan_rvv10_gap_without_spin_orbit_coupling_eV": 1.05, "spin_orbit_coupling_included": false, "bare_ionisation_energy_eV": 3.39, "bare_electron_affinity_eV": 2.11}, "film": {"formula": "InSe", "space_group": "P6_3/mmc", "lattice_lengths_A": [4.026, 4.026, 16.911], "face": "(0001)", "cells_in_the_ending": 1, "outer_planes_before_relaxing": "Se, In at 1.3 Å", "on_the_relaxed_bare_face": "each element's outermost atom lies at a depth of 0.0 Å for Se and 1.2 Å for In", "note": "The lattice lengths are the unstrained crystal's, and the bare levels the strained film's.", "hse06_gap_eV": 1.12, "r2scan_rvv10_gap_without_spin_orbit_coupling_eV": 0.81, "spin_orbit_coupling_included": true, "bare_ionisation_energy_eV": 5.76, "bare_electron_affinity_eV": 4.63}, "fit": "1 cell of InSe(0001) on 1 of Li₃P(0001), with [1-210] along [11-20], in 15.4 Å² and 36 atoms; the film is strained by +4.9% and +4.9% in the plane and −3.4% along its normal", "values": {"valence_offset_eV": -0.93, "conduction_offset_eV": -1.1, "work_of_separation_J_per_m2": 0.46, "shortest_distance_across_A": 2.61, "interface_dipole_eV": 1.43, "alignment": "staggered (type II), with the lower conduction edge in InSe and the higher valence edge in Li₃P"}, "standard_errors": {"valence_offset_eV": 0.2, "conduction_offset_eV": 0.2, "interface_dipole_eV": 0.2}, "definitions": {"valence_offset_eV": "The film's valence edge less the substrate's.", "conduction_offset_eV": "The film's conduction edge less the substrate's.", "work_of_separation_J_per_m2": "The energy to part the interface into two relaxed slabs, with the film still strained.", "shortest_distance_across_A": "The shortest distance between an atom of the substrate and one of the film.", "interface_dipole_eV": "How far joining raises the film's levels against the substrate's, from where a common vacuum level puts them.", "standard_errors": "Rough allowances for tied endings, a field in a slab, charge in r²SCAN's bands or a semimetal's gap on the k-mesh. They aren't statistical, and leave out the method's own error."}, "search": ["the learned potential PET-MAD, with D3's dispersion, relaxed 32 placings, and has a work of separation of 0.60 J/m² for this one", "Li₃P ends, before relaxing and in one cell of its face, in Li, LiP at 1.3 Å, Li at 2.5 Å", "InSe ends, before relaxing and in one cell of its face, in Se, In at 1.3 Å"], "other_endings": [], "bonding": "shortest distance across 2.61 Å (Se–Li, the film's atom first); contacts within 1.17 times their covalent radii and 0.7 Å of both atoms' shortest: Se–Li 6.5 per nm² at 2.61 Å", "structure": {"cell_A": [[4.221, 0.0, 0.0], [-2.111, 3.656, 0.0], [0.0, 0.0, 60.48]], "symbols": "Li Li P Li Li Li P Li Li Li P Li Li Li P Li Li Li P Li Li Li P Li Se In In Se Se In In Se Se In In Se", "substrate_atoms": 24, "positions_from_the_learned_potential_A": [[2.11, 1.22, 7.65], [2.11, 3.66, 8.9], [-0.0, 2.44, 8.79], [2.11, 1.22, 10.08], [-0.0, 2.44, 11.31], [0.0, 0.0, 12.55], [2.11, 1.22, 12.55], [0.0, 2.44, 13.8], [2.11, 1.22, 15.07], [0.0, 0.0, 16.32], [0.0, 2.44, 16.32], [2.11, 1.22, 17.57], [0.0, 2.44, 18.83], [0.0, 0.0, 20.08], [2.11, 1.22, 20.08], [0.0, 2.44, 21.34], [2.11, 1.22, 22.6], [4.21, 0.0, 23.85], [-0.01, 2.44, 23.8], [2.1, 1.22, 25.08], [-0.01, 2.44, 26.33], [-0.0, 0.01, 27.53], [2.11, 1.23, 27.55], [-0.01, 2.45, 28.79], [-0.05, 2.51, 52.83], [4.17, 0.08, 51.66], [4.17, 0.07, 48.87], [-0.05, 2.51, 47.71], [4.18, 0.07, 44.65], [-0.04, 2.51, 43.49], [-0.05, 2.51, 40.7], [4.17, 0.07, 39.54], [-0.05, 2.51, 36.48], [4.17, 0.07, 35.35], [4.18, 0.06, 32.54], [-0.04, 2.49, 31.36]], "relaxed_positions_A": [[2.11, 1.22, 7.65], [2.11, 3.66, 8.9], [-0.0, 2.44, 8.79], [2.11, 1.22, 10.08], [-0.0, 2.44, 11.31], [0.0, 0.0, 12.55], [2.11, 1.22, 12.55], [0.0, 2.44, 13.8], [2.11, 1.22, 15.07], [0.0, 0.0, 16.32], [0.0, 2.44, 16.32], [2.11, 1.22, 17.57], [0.0, 2.44, 18.83], [0.0, 0.0, 20.08], [2.11, 1.22, 20.08], [0.0, 2.44, 21.34], [2.11, 1.22, 22.6], [4.22, 0.0, 23.86], [0.0, 2.44, 23.83], [2.11, 1.22, 25.1], [-0.0, 2.44, 26.35], [-0.01, 0.01, 27.58], [2.1, 1.23, 27.61], [0.0, 2.44, 28.83], [-0.04, 2.5, 52.87], [4.18, 0.06, 51.71], [4.18, 0.06, 48.91], [-0.04, 2.49, 47.75], [4.19, 0.06, 44.69], [-0.04, 2.49, 43.53], [-0.04, 2.49, 40.74], [4.18, 0.05, 39.58], [-0.04, 2.49, 36.52], [4.18, 0.06, 35.4], [4.18, 0.06, 32.59], [-0.04, 2.49, 31.44]], "largest_force_eV_per_A": 0.013}, "notes_on_the_results": {"warnings": ["The slab of InSe carries a field, by which its levels are put 0.26 eV lower at the interface than in its middle. The values are less sure for that.", "In r²SCAN's narrower gaps the two crystals' bands overlap, so charge that passes between them may make the offsets too small."]}, "run_times": ["structure search with the learned potential PET-MAD and D3 (36 atoms): 67 s on 16 vCPUs (AMD EPYC).", "r²SCAN+rVV10 potentials and edges of a bulk crystal in our DFT code, 2 runs (8 atoms): 4 to 8 s each on 16 vCPUs (AMD EPYC, Intel Xeon).", "HSE06 band edges of a bulk crystal in our DFT code, 2 runs (8 atoms): 5 to 14 s each on 16 vCPUs (AMD EPYC, Intel Xeon).", "r²SCAN+rVV10 relaxation of a slab in our DFT code, 3 runs (12 to 36 atoms): 16 to 42 s each on 16 vCPUs (AMD EPYC).", "r²SCAN+rVV10 single point of a slab in our DFT code, 3 runs (12 to 36 atoms): 7 to 98 s each on 16 vCPUs (AMD EPYC, Intel Xeon)."]}